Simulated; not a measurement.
{"formula": "MnCr2Te4", "space_group": "Fd-3m", "property": "plasma frequency and Fermi velocity", "method": {"name": "r²SCAN+rVV10", "program": "The DFT code and BoltzTraP2 26.3.1", "known_error": "In our tests on 28 metals, its plasma frequencies missed the measured ones by 13% in the median and were mostly too high, most of all in the magnets Fe and FeSn, at 1.7 and 2.6 times the measured."}, "notes": ["BoltzTraP2 interpolated the bands from 145 irreducible k-points. The sums over the Fermi surface are at 300 K, without spin–orbit coupling. The plasma frequency is Drude's, unscreened. All electrons are taken to have one mean free path λ, which isn't calculated. Correlations that make electrons heavier are left out.", "These are the figures of the magnetic order that is given, and can change much with that order.", "The remaining notes are on the crystal's structure and ground state.", "r²SCAN+rVV10 can give a metal moments that are too large, or that the real one lacks, and can choose the wrong order."], "caution": "Some of these results are doubtful; see the notes after them.", "structure": {"origin_choice": 2, "cell": {"a": 11.465}, "sites": [["Mn", "8a", 0.125, 0.125, 0.125], ["Cr", "16d", 0.5, 0.5, 0.5], ["Te", "32e", 0.2602, 0.2602, 0.2602]], "relaxed_in": "r²SCAN+rVV10", "starting_structure": "a guess, made by putting other elements into another crystal's structure, and relaxing or resizing it with learned potentials"}, "values": {"plasma_frequency_eV": 0.41, "rms_fermi_velocity_1e5_m_per_s": 1.6, "resistivity_times_mean_free_path_1e-16_ohm_m2": 514, "spin_polarisation_of_current_percent": 100}, "ground_state": {"method": "r²SCAN+rVV10", "program": "dft", "energy_above_hull_meV_per_atom": 0, "magnetic_order": "ferromagnetic"}, "notes_on_the_results": {"notes": ["The mean plasma frequency is 0.41 eV for the majority spin and 0.00 eV for the minority spin, which add in squares. In these sums the two spins have 0.07 and 0.00 states per eV and atom. With one relaxation time, the current's spin polarisation is 100%, in favour of the majority spin.", "In this method it has few carriers, whose number rests on a slight overlap of the bands, so these figures are only rough.", "The remaining notes are on the crystal's structure and ground state.", "The Mn ions lie on a symmetry axis and, by a rough count from the net moment, may have their d level partly filled, and no run started from a Jahn–Teller distortion that alternates from ion to ion. So r²SCAN+rVV10 could have missed a gap that needs such a distortion, or an order of the orbitals or charges.", "The ground state's bands, in r²SCAN+rVV10, touch or overlap only slightly, and that functional can close a real gap.", "Spin–orbit coupling takes the ground state's density of states at the Fermi level from 0.07 to 0.11 per eV per atom."]}, "run_times": {"this_property": ["r²SCAN+rVV10 single point with band energies, 7 runs (14 atoms, 6×6×6 k-mesh, spin-polarised): from 19 s (bands at 16 k-points) to 98 s (bands at 320 k-points) on 16 vCPUs, summing to 5.2 min.", "BoltzTraP2, band interpolation and Boltzmann transport, 4 runs (14 atoms, 7 bands): from 2 s (16 irreducible k-points) to 3 s (145 irreducible k-points) on 4 vCPUs (AMD EPYC), summing to 11 s.", "Together these used 84 vCPU-minutes."]}}